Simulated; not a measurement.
{"formula": "Sr8Ga3", "space_group": "P-1", "property": "Bader charges", "method": {"name": "r²SCAN, with Bader's analysis of the density", "program": "our DFT code", "known_error": "In our tests on over 100 crystals, our DFT code's and VASP's mean charges of an element differed by 0.01 e in the median, and by about 0.3 e at most, in perchlorates, where our DFT code's match a calculation with all the electrons."}, "notes": ["Sites are numbered by element in the order of the structure's list, and are given only where an element's atoms differ by 0.05 e or more.", "A Bader charge is not an oxidation state: in a salt it's usually smaller, and in an alloy it also counts how the atoms share the space.", "Our own script averages the atoms' charges, and gives any maximum of the density on a bond between two like atoms of a non-metal or metalloid to those atoms."], "caution": "Some of these results are doubtful; see the notes after them.", "values": {"mean_charges_e": null}, "structure": {"cell": {"a": 10.074, "b": 10.035, "c": 10.122, "alpha": 69.76, "beta": 78.86, "gamma": 60.1}, "sites": [["Sr", "2i", 0.0317, 0.0968, 0.6523], ["Sr", "2i", 0.058, 0.617, 0.1126], ["Sr", "2i", 0.1315, 0.6485, 0.698], ["Sr", "2i", 0.2807, 0.0179, 0.1111], ["Sr", "2i", 0.3325, 0.1978, 0.3578], ["Sr", "2i", 0.3382, 0.2169, 0.7086], ["Sr", "2i", 0.3529, 0.7363, 0.8997], ["Sr", "2i", 0.4041, 0.5632, 0.3312], ["Ga", "1a", 0, 0, 0], ["Ga", "1g", 0, 0.5, 0.5], ["Ga", "2i", 0.3363, 0.3419, 0.9731], ["Ga", "2i", 0.3441, 0.8302, 0.5008]], "relaxed_in": "r²SCAN", "starting_structure": "a guess, made by putting other elements into a known structure and scaling its cell"}, "ground_state": {"method": "r²SCAN", "program": "our DFT code", "energy_above_hull_meV_per_atom": 34, "magnetic_order": "antiferromagnetic"}, "notes_on_the_results": {"notes": ["A run for this analysis departs from the ground state's: a moment differs by 0.22 μB. So one of the two isn't converged, or they are in different states. For that reason its figures, which follow, don't count as the crystal's values.", "Bader charges, in e, as each element's mean: Sr +1.08 and Ga −2.87.", "Where an element's atoms differ, their charges by site are: Sr1 +1.12, Sr2 +1.12, Sr3 +0.98, Sr4 +1.12, Sr5 +1.11, Sr6 +1.00, Sr7 +1.12, Sr8 +1.05, Ga1 −3.17, Ga2 −2.79, Ga3 −2.87 and Ga4 −2.78.", "The atoms' regions have mean volumes, in Å³, of: Sr 27.2 and Ga 66.1.", "The remaining notes are on the crystal's structure and ground state.", "DFT often gives a metal weak moments that the real one lacks, so this one's may not be real."]}, "run_times": {"this_property": ["Our DFT code, r²SCAN single point with Bader charges, 2 runs (44 atoms, 75 k-points, spin-polarised): 65 to 83 min each on 16 vCPUs (Intel Xeon)."]}}